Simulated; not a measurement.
{"material": "P6₃/m Ba₄Ta₂O₉(10-10) on Fddd InOF(101)", "family": "junctions of semiconductors and insulators", "design": {"substrate": "InOF", "film": "Ba4Ta2O9", "fit": 1}, "method": "One abrupt interface between two stoichiometric slabs in vacuum, at 0 K, with the film strained to the substrate. Indices are on the axes of each space group's standard setting. Each crystal was relaxed beforehand in r²SCAN+rVV10 in VASP. The learned potential PET-MAD ranked its faces and endings, and with D3 chose the arrangement, and but for magnetic metals and some other magnets set the film's thinning and inner displacements and each slab's far face, which DFT holds as they are. r²SCAN+rVV10 in our DFT code (PAW, 480 eV, dipole correction) relaxed up to 6 Å on each side of the interface, and the same atoms of each slab alone, for up to three pairs of endings. The values are those of the pair with the highest work of separation less the cost of its two cuts, which is the potential's less what the bare slabs gain in DFT. Band edges are those of the unstrained bulk crystals in HSE06, plus any spin–orbit shift from r²SCAN in VASP, lined up by the atoms' potentials in each slab's middle, and followed to the interface along any field there.", "check_against_measurements": {"summary": "The valence offsets were compared with published measurements on 103 pairs, whatever face was measured, and the conduction offsets on 40, many of them derived from measured gaps. They were 0.91 and 0.93 eV off (root mean square). Half of the valence offsets were within 0.38 eV, but 19 missed by over 1 eV, and the worst by 3.9 eV. Sorted afterwards, those with a face that is said to be made neutral by a partly filled plane, or with a warning of a field, did no better than predicting no change, and those with a gap of over 6 eV were about 1.2 eV off. The work and the dipole are unchecked. About a fifth of the library was added after this comparison: most of its magnets, ordered alloys and semimetals, every crystal of over 24 atoms, and those with Pr, Nd or a noble gas.", "properties": {"valence offset": {"bar": "missed, with a mean error in a change of 0.92 eV, against a bar of 0.35 and 1.76 for predicting no change", "least_change_taken_as_resolved": "0.95 eV"}, "conduction offset": {"bar": "missed, with a mean error in a change of 0.70 eV, against a bar of 0.35 and 1.42 for predicting no change", "least_change_taken_as_resolved": "0.95 eV"}}}, "known_limit": "Our DFT code often warns that a k-mesh, which is shifted off Γ, lacks the crystal's symmetry. For 107 bulk crystals with that warning, the HSE06 gaps were within 0.1 eV of VASP's. Its effect on the slabs is untested.", "warnings": ["Only those faces of Ba₄Ta₂O₉ that have small cells were tried, so it may have one of lower energy.", "Nothing tests how far the two crystals would react in time, or whether this interface could be grown. Other faces, endings or oxygen contents can give very different values."], "caution": "Some of these results are doubtful; see the notes after them.", "substrate": {"formula": "InOF", "space_group": "Fddd", "lattice_lengths_A": [7.045, 8.39, 10.218], "face": "(101)", "cells_in_the_ending": 1, "outer_planes_before_relaxing": "F, O₂ at 0.7 Å, In₄F₂ at 1.5 Å, O₂ at 2.2 Å (the cut goes through a plane of F₂, and leaves it partly filled, with F)", "on_the_relaxed_bare_face": "each element's outermost atom lies at a depth of 0.0 Å for F, 0.6 Å for O and 1.2 Å for In", "hse06_gap_eV": 3.14, "r2scan_rvv10_gap_without_spin_orbit_coupling_eV": 2.12, "spin_orbit_coupling_included": true, "bare_ionisation_energy_eV": 8.41, "bare_electron_affinity_eV": 5.27}, "film": {"formula": "Ba4Ta2O9", "space_group": "P6_3/m", "lattice_lengths_A": [6.069, 6.069, 16.417], "face": "(10-10)", "cells_in_the_ending": 1, "outer_planes_before_relaxing": "Ba₂O₂, O at 0.7 Å, O at 1.2 Å, Ta₂ at 1.8 Å (the cut goes through a plane of O₃, and leaves it partly filled, with O)", "on_the_relaxed_bare_face": "each element's outermost atom lies at a depth of 0.0 Å for O, 0.2 Å for Ba and 1.6 Å for Ta", "note": "The lattice lengths are the unstrained crystal's, and the bare levels the strained film's.", "hse06_gap_eV": 5.6, "r2scan_rvv10_gap_without_spin_orbit_coupling_eV": 4.56, "spin_orbit_coupling_included": true, "bare_ionisation_energy_eV": 4.95, "bare_electron_affinity_eV": -0.65}, "fit": "1 cell of Ba₄Ta₂O₉(10-10) on 2 of InOF(101), with [1-210] along [10-1], in 104.1 Å² and 288 atoms; the film is strained by +2.2% and +2.2% in the plane and −1.8% along its normal", "values": {"valence_offset_eV": 1.96, "conduction_offset_eV": 4.41, "work_of_separation_J_per_m2": 0.82, "shortest_distance_across_A": 2.06, "interface_dipole_eV": -1.51, "alignment": "staggered (type II), with the lower conduction edge in InOF and the higher valence edge in Ba₄Ta₂O₉"}, "standard_errors": {}, "definitions": {"valence_offset_eV": "The film's valence edge less the substrate's.", "conduction_offset_eV": "The film's conduction edge less the substrate's.", "work_of_separation_J_per_m2": "The energy to part the interface into two relaxed slabs, with the film still strained.", "shortest_distance_across_A": "The shortest distance between an atom of the substrate and one of the film.", "interface_dipole_eV": "How far joining raises the film's levels against the substrate's, from where a common vacuum level puts them."}, "search": ["the learned potential PET-MAD, with D3's dispersion, relaxed 32 placings, and has a work of separation of 0.94 J/m² for this one", "InOF ends, before relaxing and in one cell of its face, in F, O₂ at 0.7 Å, In₄F₂ at 1.5 Å, O₂ at 2.2 Å (the cut goes through a plane of F₂, and leaves it partly filled, with F)", "Ba₄Ta₂O₉ ends, before relaxing and in one cell of its face, in Ba₂O₂, O at 0.7 Å, O at 1.2 Å, Ta₂ at 1.8 Å (the cut goes through a plane of O₃, and leaves it partly filled, with O)"], "other_endings": [], "bonding": "shortest distance across 2.06 Å (O–In, the film's atom first); contacts within 1.17 times their covalent radii and 0.7 Å of both atoms' shortest: O–In 1.9 per nm² at 2.06–2.10 Å, Ba–F 2.9 per nm² at 2.55–2.83 Å, Ba–O 2.9 per nm² at 2.64–3.17 Å", "structure": {"cell_A": [[6.206, 0.0, 0.0], [0.0, 16.78, 0.0], [0.0, 0.0, 57.6]], "symbols": "F O O In In In In F F O O F F O O In In In In F F O O F F O O In In In In F F O O F F O O In In In In F F O O F F O O In In In In F F O O F F O O In In In In F F O O F F O O In In In In F F O O F F O O In In In In F F O O F F O O In In In In F F O O F F O O In In In In F F O O F F O O In In In In F F O O F F O O In In In In F F O O F F O O In In In In F F O O F F O O In In In In F F O O F Ba Ba O O O O Ta Ta O O O O O Ba Ba Ba Ba O O O O O Ba Ba Ta Ta O O O O O O O O Ba Ba Ta Ta O O O O O Ba Ba Ba Ba O O O O O Ba Ba Ta Ta O O O O O O O O Ba Ba Ta Ta O O O O O Ba Ba Ba Ba O O O O O Ba Ba Ta Ta O O O O O O O O Ba Ba Ta Ta O O O O O Ba Ba Ba Ba O O O O O Ta Ta O O O O Ba Ba", "substrate_atoms": 168, "positions_from_the_learned_potential_A": [[1.41, 7.46, 7.23], [1.52, 2.11, 7.82], [4.69, 8.34, 7.84], [2.55, 3.74, 8.62], [5.91, 6.76, 8.49], [2.68, 0.33, 8.43], [5.84, 1.6, 8.66], [0.92, 5.07, 8.26], [4.14, 5.06, 8.18], [0.79, 8.43, 9.49], [3.88, 2.13, 9.29], [0.13, 3.18, 10.04], [3.12, 7.16, 9.9], [5.75, 6.26, 10.6], [2.62, 4.21, 10.67], [0.7, 7.97, 11.5], [3.8, 2.51, 11.45], [0.67, 4.62, 11.51], [3.79, 5.9, 11.45], [5.34, 1.06, 11.47], [2.33, 1.0, 11.54], [4.91, 4.21, 12.26], [1.83, 6.29, 12.27], [4.34, 7.34, 12.92], [1.24, 3.15, 12.92], [3.74, 2.1, 13.58], [0.64, 0.0, 13.58], [4.89, 3.78, 14.37], [1.79, 6.71, 14.37], [4.89, 0.42, 14.37], [1.79, 1.68, 14.37], [3.34, 5.24, 14.37], [0.24, 5.24, 14.37], [2.94, 0.0, 15.16], [6.04, 2.1, 15.16], [2.34, 3.15, 15.82], [5.45, 7.34, 15.82], [1.75, 6.29, 16.48], [4.85, 4.2, 16.48], [2.9, 7.97, 17.27], [6.0, 2.52, 17.27], [2.9, 4.61, 17.27], [6.0, 5.87, 17.27], [1.34, 1.05, 17.27], [4.45, 1.05, 17.27], [0.94, 4.2, 18.06], [4.05, 6.29, 18.06], [0.34, 7.34, 18.72], [3.45, 3.15, 18.72], [5.95, 2.1, 19.38], [2.85, 0.0, 19.38], [0.9, 3.78, 20.17], [4.0, 6.71, 20.17], [0.9, 0.42, 20.17], [4.0, 1.68, 20.17], [5.55, 5.24, 20.17], [2.45, 5.24, 20.17], [5.15, 0.0, 20.96], [2.05, 2.1, 20.96], [4.55, 3.15, 21.62], [1.45, 7.34, 21.62], [3.95, 6.27, 22.26], [0.87, 4.18, 22.28], [5.03, 7.88, 23.09], [2.03, 2.5, 23.06], [5.12, 4.6, 22.99], [2.0, 5.86, 23.04], [3.43, 0.94, 23.01], [0.38, 1.17, 23.13], [3.18, 4.18, 23.81], [0.05, 6.22, 23.89], [2.52, 7.14, 24.62], [5.64, 3.34, 24.68], [1.98, 2.12, 25.22], [4.88, 8.16, 25.22], [3.34, 3.68, 25.84], [0.15, 6.48, 26.0], [3.18, 0.35, 26.15], [0.01, 1.65, 25.89], [1.61, 4.9, 26.26], [4.55, 5.33, 26.2], [1.17, 0.03, 26.76], [4.34, 2.11, 26.78], [6.1, 6.29, 28.12], [1.41, 15.85, 7.23], [1.52, 10.5, 7.82], [4.69, 16.73, 7.84], [2.55, 12.13, 8.62], [5.91, 15.15, 8.49], [2.68, 8.72, 8.43], [5.84, 9.99, 8.66], [0.92, 13.46, 8.26], [4.14, 13.45, 8.18], [0.79, 0.04, 9.49], [3.88, 10.52, 9.29], [0.13, 11.57, 10.04], [3.12, 15.55, 9.9], [5.75, 14.65, 10.6], [2.62, 12.6, 10.67], [0.7, 16.36, 11.5], [3.8, 10.9, 11.45], [0.67, 13.01, 11.51], [3.79, 14.29, 11.45], [5.34, 9.45, 11.47], [2.33, 9.39, 11.54], [4.91, 12.6, 12.26], [1.83, 14.68, 12.27], [4.34, 15.73, 12.92], [1.24, 11.54, 12.92], [3.74, 10.49, 13.58], [0.64, 8.39, 13.58], [4.89, 12.17, 14.37], [1.79, 15.1, 14.37], [4.89, 8.81, 14.37], [1.79, 10.07, 14.37], [3.34, 13.63, 14.37], [0.24, 13.63, 14.37], [2.94, 8.39, 15.16], [6.04, 10.49, 15.16], [2.34, 11.54, 15.82], [5.45, 15.73, 15.82], [1.75, 14.68, 16.48], [4.85, 12.58, 16.48], [2.9, 16.36, 17.27], [6.0, 10.91, 17.27], [2.9, 13.0, 17.27], [6.0, 14.26, 17.27], [1.34, 9.44, 17.27], [4.45, 9.44, 17.27], [0.94, 12.58, 18.06], [4.05, 14.68, 18.06], [0.34, 15.73, 18.72], [3.45, 11.54, 18.72], [5.95, 10.49, 19.38], [2.85, 8.39, 19.38], [0.9, 12.17, 20.17], [4.0, 15.1, 20.17], [0.9, 8.81, 20.17], [4.0, 10.07, 20.17], [5.55, 13.63, 20.17], [2.45, 13.63, 20.17], [5.15, 8.39, 20.96], [2.05, 10.49, 20.96], [4.55, 11.54, 21.62], [1.45, 15.73, 21.62], [3.95, 14.69, 22.28], [0.91, 12.62, 22.26], [5.11, 16.39, 23.02], [2.08, 10.98, 23.08], [5.13, 13.06, 23.01], [2.02, 14.31, 23.09], [3.58, 9.47, 23.15], [0.42, 9.41, 23.28], [3.19, 12.64, 23.95], [0.07, 14.74, 23.85], [2.63, 15.52, 24.75], [5.9, 11.72, 24.42], [1.99, 10.56, 25.26], [5.02, 0.09, 25.05], [3.13, 12.22, 26.06], [6.19, 15.28, 25.92], [3.06, 8.82, 26.11], [6.16, 9.87, 25.4], [1.24, 13.56, 26.3], [4.8, 13.64, 26.02], [1.03, 8.34, 26.44], [4.55, 10.58, 26.56], [4.57, 15.87, 27.39], [2.83, 0.39, 50.25], [2.84, 4.18, 50.25], [5.34, 4.64, 50.37], [5.33, 16.71, 50.37], [0.9, 2.28, 49.68], [4.31, 2.28, 49.28], [5.86, 3.79, 48.81], [5.85, 0.77, 48.81], [1.26, 16.64, 48.31], [1.27, 4.7, 48.31], [4.56, 4.6, 47.65], [4.55, 16.75, 47.65], [6.11, 2.28, 47.22], [2.71, 2.29, 46.98], [2.87, 10.68, 46.64], [2.75, 14.89, 46.93], [2.76, 6.46, 46.93], [5.64, 10.67, 46.67], [1.18, 8.37, 46.26], [1.18, 12.96, 46.26], [4.31, 13.1, 45.84], [4.31, 8.24, 45.84], [5.83, 0.37, 45.33], [5.83, 4.21, 45.33], [5.92, 9.15, 45.36], [5.92, 12.19, 45.36], [2.3, 4.63, 45.24], [2.3, 16.72, 45.24], [1.13, 10.67, 44.67], [3.89, 2.29, 44.58], [4.58, 10.67, 44.34], [1.25, 2.28, 44.09], [0.05, 8.34, 43.66], [0.05, 13.01, 43.66], [2.71, 12.6, 43.59], [2.71, 8.75, 43.6], [2.72, 3.79, 43.59], [2.71, 0.78, 43.58], [4.34, 16.7, 43.12], [4.34, 4.66, 43.12], [1.47, 4.64, 42.43], [1.47, 16.71, 42.43], [3.01, 2.29, 42.07], [5.8, 2.29, 41.85], [5.84, 10.68, 41.87], [5.82, 14.87, 41.86], [5.82, 6.48, 41.86], [2.44, 10.67, 41.65], [3.97, 8.32, 41.29], [3.97, 13.02, 41.3], [1.1, 13.04, 40.61], [1.1, 8.31, 40.6], [2.73, 0.36, 40.13], [2.74, 4.22, 40.13], [2.73, 9.17, 40.14], [2.73, 12.18, 40.14], [5.39, 4.61, 40.07], [5.39, 16.74, 40.07], [4.19, 10.67, 39.63], [0.79, 2.29, 39.41], [1.55, 10.68, 39.14], [4.36, 2.28, 38.93], [3.16, 8.34, 38.49], [3.15, 13.01, 38.49], [5.81, 12.6, 38.43], [5.81, 8.75, 38.43], [5.82, 3.79, 38.42], [5.82, 0.78, 38.42], [1.24, 16.7, 37.96], [1.24, 4.66, 37.96], [4.57, 4.64, 37.27], [4.57, 16.71, 37.27], [6.11, 2.29, 36.91], [2.7, 2.29, 36.69], [2.74, 10.68, 36.71], [2.72, 14.87, 36.7], [2.72, 6.48, 36.7], [5.54, 10.67, 36.49], [0.87, 8.32, 36.13], [0.87, 13.02, 36.13], [4.2, 13.04, 35.44], [4.2, 8.31, 35.44], [5.84, 0.36, 34.96], [5.84, 4.22, 34.97], [5.83, 9.17, 34.97], [5.83, 12.18, 34.98], [2.28, 4.61, 34.91], [2.28, 16.74, 34.9], [1.07, 10.68, 34.46], [3.97, 2.28, 34.25], [4.66, 10.69, 34.0], [1.21, 2.28, 33.91], [0.02, 8.28, 33.36], [0.02, 13.07, 33.35], [2.72, 12.65, 33.24], [2.7, 8.71, 33.2], [2.64, 3.81, 33.21], [2.64, 0.75, 33.2], [4.24, 16.63, 32.73], [4.25, 4.71, 32.72], [1.17, 4.55, 32.31], [1.17, 16.78, 32.3], [2.92, 2.28, 31.9], [5.7, 2.29, 31.92], [5.91, 10.68, 31.63], [5.81, 14.86, 31.48], [5.86, 6.45, 31.43], [2.47, 10.76, 31.44], [4.15, 8.41, 30.98], [3.94, 13.15, 30.91], [1.08, 13.03, 30.3], [1.33, 8.3, 30.61], [2.81, 9.21, 29.85], [2.72, 12.16, 29.84], [4.21, 10.72, 29.53], [1.53, 10.6, 29.0], [3.24, 8.38, 28.21], [3.1, 12.76, 28.08], [5.8, 12.46, 28.17], [5.85, 8.74, 28.57]], "relaxed_positions_A": [[1.41, 7.46, 7.23], [1.52, 2.11, 7.82], [4.69, 8.34, 7.84], [2.55, 3.74, 8.62], [5.91, 6.76, 8.49], [2.68, 0.33, 8.43], [5.84, 1.6, 8.66], [0.92, 5.07, 8.26], [4.14, 5.06, 8.18], [0.79, 8.43, 9.49], [3.88, 2.13, 9.29], [0.13, 3.18, 10.04], [3.12, 7.16, 9.9], [5.75, 6.26, 10.6], [2.62, 4.21, 10.67], [0.7, 7.97, 11.5], [3.8, 2.51, 11.45], [0.67, 4.62, 11.51], [3.79, 5.9, 11.45], [5.34, 1.06, 11.47], [2.33, 1.0, 11.54], [4.91, 4.21, 12.26], [1.83, 6.29, 12.27], [4.34, 7.34, 12.92], [1.24, 3.15, 12.92], [3.74, 2.1, 13.58], [0.64, 0.0, 13.58], [4.89, 3.78, 14.37], [1.79, 6.71, 14.37], [4.89, 0.42, 14.37], [1.79, 1.68, 14.37], [3.34, 5.24, 14.37], [0.24, 5.24, 14.37], [2.94, 0.0, 15.16], [6.04, 2.1, 15.16], [2.34, 3.15, 15.82], [5.45, 7.34, 15.82], [1.75, 6.29, 16.48], [4.85, 4.2, 16.48], [2.9, 7.97, 17.27], [6.0, 2.52, 17.27], [2.9, 4.61, 17.27], [6.0, 5.87, 17.27], [1.34, 1.05, 17.27], [4.45, 1.05, 17.27], [0.94, 4.2, 18.06], [4.05, 6.29, 18.06], [0.34, 7.34, 18.72], [3.45, 3.15, 18.72], [5.95, 2.1, 19.38], [2.85, 0.0, 19.38], [0.9, 3.78, 20.17], [4.0, 6.71, 20.17], [0.9, 0.42, 20.17], [4.0, 1.68, 20.17], [5.55, 5.24, 20.17], [2.45, 5.24, 20.17], [5.15, 0.0, 20.96], [2.05, 2.1, 20.96], [4.55, 3.15, 21.62], [1.45, 7.34, 21.62], [3.94, 6.26, 22.25], [0.86, 4.17, 22.27], [4.99, 7.9, 23.11], [2.01, 2.5, 23.07], [5.12, 4.6, 23.01], [1.99, 5.86, 23.04], [3.44, 0.95, 22.96], [0.38, 1.15, 23.06], [3.17, 4.16, 23.79], [0.04, 6.22, 23.87], [2.53, 7.13, 24.59], [5.65, 3.28, 24.62], [1.96, 2.09, 25.21], [4.86, 8.17, 25.2], [3.31, 3.68, 25.84], [0.14, 6.5, 25.98], [3.16, 0.34, 26.15], [-0.0, 1.63, 25.89], [1.58, 4.86, 26.19], [4.54, 5.33, 26.08], [1.14, 0.01, 26.75], [4.33, 2.12, 26.77], [6.1, 6.23, 28.02], [1.41, 15.85, 7.23], [1.52, 10.5, 7.82], [4.69, 16.73, 7.84], [2.55, 12.13, 8.62], [5.91, 15.15, 8.49], [2.68, 8.72, 8.43], [5.84, 9.99, 8.66], [0.92, 13.46, 8.26], [4.14, 13.45, 8.18], [0.79, 0.04, 9.49], [3.88, 10.52, 9.29], [0.13, 11.57, 10.04], [3.12, 15.55, 9.9], [5.75, 14.65, 10.6], [2.62, 12.6, 10.67], [0.7, 16.36, 11.5], [3.8, 10.9, 11.45], [0.67, 13.01, 11.51], [3.79, 14.29, 11.45], [5.34, 9.45, 11.47], [2.33, 9.39, 11.54], [4.91, 12.6, 12.26], [1.83, 14.68, 12.27], [4.34, 15.73, 12.92], [1.24, 11.54, 12.92], [3.74, 10.49, 13.58], [0.64, 8.39, 13.58], [4.89, 12.17, 14.37], [1.79, 15.1, 14.37], [4.89, 8.81, 14.37], [1.79, 10.07, 14.37], [3.34, 13.63, 14.37], [0.24, 13.63, 14.37], [2.94, 8.39, 15.16], [6.04, 10.49, 15.16], [2.34, 11.54, 15.82], [5.45, 15.73, 15.82], [1.75, 14.68, 16.48], [4.85, 12.58, 16.48], [2.9, 16.36, 17.27], [6.0, 10.91, 17.27], [2.9, 13.0, 17.27], [6.0, 14.26, 17.27], [1.34, 9.44, 17.27], [4.45, 9.44, 17.27], [0.94, 12.58, 18.06], [4.05, 14.68, 18.06], [0.34, 15.73, 18.72], [3.45, 11.54, 18.72], [5.95, 10.49, 19.38], [2.85, 8.39, 19.38], [0.9, 12.17, 20.17], [4.0, 15.1, 20.17], [0.9, 8.81, 20.17], [4.0, 10.07, 20.17], [5.55, 13.63, 20.17], [2.45, 13.63, 20.17], [5.15, 8.39, 20.96], [2.05, 10.49, 20.96], [4.55, 11.54, 21.62], [1.45, 15.73, 21.62], [3.95, 14.69, 22.27], [0.89, 12.62, 22.25], [5.09, 16.38, 23.02], [2.04, 10.97, 23.11], [5.11, 13.05, 23.04], [2.01, 14.29, 23.1], [3.53, 9.45, 23.06], [0.41, 9.4, 23.27], [3.17, 12.64, 23.94], [0.06, 14.74, 23.84], [2.63, 15.57, 24.7], [5.92, 11.69, 24.39], [1.99, 10.56, 25.25], [5.01, 0.1, 25.03], [3.1, 12.21, 26.1], [6.16, 15.26, 25.93], [3.07, 8.85, 26.2], [6.16, 9.87, 25.45], [1.23, 13.57, 26.24], [4.78, 13.64, 25.99], [1.03, 8.33, 26.44], [4.53, 10.59, 26.53], [4.52, 15.9, 27.35], [2.84, 0.38, 50.27], [2.86, 4.17, 50.27], [5.36, 4.63, 50.39], [5.35, 16.7, 50.4], [0.91, 2.27, 49.7], [4.33, 2.28, 49.31], [5.88, 3.78, 48.84], [5.87, 0.76, 48.84], [1.28, 16.63, 48.34], [1.29, 4.69, 48.33], [4.57, 4.59, 47.67], [4.56, 16.74, 47.67], [6.13, 2.27, 47.25], [2.72, 2.28, 47.01], [2.89, 10.67, 46.66], [2.77, 14.88, 46.95], [2.78, 6.45, 46.95], [5.66, 10.66, 46.7], [1.2, 8.37, 46.29], [1.2, 12.96, 46.29], [4.33, 13.1, 45.87], [4.33, 8.24, 45.87], [5.84, 0.36, 45.36], [5.85, 4.2, 45.36], [5.94, 9.14, 45.38], [5.93, 12.19, 45.38], [2.32, 4.63, 45.26], [2.32, 16.71, 45.26], [1.15, 10.67, 44.69], [3.91, 2.28, 44.6], [4.6, 10.67, 44.36], [1.27, 2.28, 44.11], [0.07, 8.34, 43.68], [0.07, 13.0, 43.68], [2.72, 12.6, 43.62], [2.72, 8.74, 43.62], [2.73, 3.79, 43.61], [2.73, 0.77, 43.61], [4.36, 16.69, 43.14], [4.36, 4.65, 43.15], [1.49, 4.63, 42.46], [1.49, 16.71, 42.45], [3.02, 2.28, 42.1], [5.82, 2.28, 41.87], [5.86, 10.67, 41.9], [5.84, 14.86, 41.88], [5.84, 6.47, 41.89], [2.45, 10.67, 41.67], [3.99, 8.31, 41.32], [3.99, 13.02, 41.32], [1.11, 13.03, 40.63], [1.11, 8.31, 40.63], [2.75, 0.35, 40.15], [2.75, 4.21, 40.15], [2.74, 9.16, 40.16], [2.74, 12.17, 40.16], [5.4, 4.6, 40.1], [5.41, 16.73, 40.09], [4.21, 10.67, 39.66], [0.81, 2.28, 39.44], [1.56, 10.67, 39.17], [4.37, 2.28, 38.95], [3.17, 8.34, 38.52], [3.17, 13.0, 38.52], [5.83, 12.6, 38.46], [5.83, 8.74, 38.46], [5.84, 3.79, 38.45], [5.83, 0.77, 38.45], [1.26, 16.69, 37.98], [1.26, 4.65, 37.98], [4.59, 4.63, 37.29], [4.59, 16.71, 37.29], [6.13, 2.28, 36.93], [2.72, 2.28, 36.71], [2.76, 10.67, 36.74], [2.74, 14.86, 36.72], [2.74, 6.47, 36.72], [5.56, 10.67, 36.51], [0.88, 8.31, 36.15], [0.89, 13.02, 36.16], [4.22, 13.03, 35.47], [4.22, 8.31, 35.46], [5.85, 0.35, 34.99], [5.86, 4.21, 34.99], [5.85, 9.16, 35.0], [5.85, 12.17, 35.0], [2.3, 4.6, 34.93], [2.3, 16.73, 34.93], [1.08, 10.68, 34.44], [3.97, 2.28, 34.26], [4.65, 10.68, 34.01], [1.24, 2.27, 33.91], [0.04, 8.3, 33.36], [0.03, 13.04, 33.34], [2.74, 12.65, 33.31], [2.72, 8.71, 33.28], [2.66, 3.8, 33.24], [2.65, 0.76, 33.23], [4.27, 16.63, 32.76], [4.27, 4.71, 32.76], [1.19, 4.55, 32.31], [1.2, 16.78, 32.29], [2.97, 2.28, 31.91], [5.7, 2.28, 31.91], [5.91, 10.7, 31.7], [5.83, 14.9, 31.57], [5.86, 6.42, 31.58], [2.48, 10.76, 31.38], [4.18, 8.44, 30.98], [3.97, 13.14, 30.88], [1.09, 13.03, 30.3], [1.34, 8.3, 30.61], [2.83, 9.22, 29.88], [2.72, 12.17, 29.86], [4.24, 10.73, 29.5], [1.54, 10.59, 28.94], [3.26, 8.35, 28.23], [3.09, 12.8, 28.07], [5.8, 12.45, 28.26], [5.88, 8.68, 28.67]], "largest_force_eV_per_A": 0.074}, "notes_on_the_results": {"warnings": ["InOF's bare levels, and so the dipole, are those of its partly filled plane, and may be far from a real surface's. So may the line-up, where the crystals hardly bond.", "Ba₄Ta₂O₉'s bare levels, and so the dipole, are those of its partly filled plane, and may be far from a real surface's. So may the line-up, where the crystals hardly bond.", "The joined cell has rearranged, moving an atom of F in InOF by 2.7 Å, and another search could end elsewhere."]}, "run_times": ["structure search with the learned potential PET-MAD and D3 (288 atoms): 990 s on 16 vCPUs (Intel Xeon).", "r²SCAN+rVV10 potentials and edges of a bulk crystal in our DFT code, 2 runs (12 to 30 atoms): 9 to 18 s each on 16 vCPUs (AMD EPYC).", "HSE06 band edges of a bulk crystal in our DFT code (12 atoms): 10 s on 16 vCPUs (AMD EPYC).", "HSE06 band edges of a bulk crystal in our DFT code (30 atoms): 21 s on 60 vCPUs (AMD EPYC).", "r²SCAN+rVV10 relaxation of a slab in our DFT code (288 atoms): 1,443 s on 60 vCPUs (Intel Xeon).", "r²SCAN+rVV10 single point of a slab in our DFT code (288 atoms): 529 s on 60 vCPUs (Intel Xeon).", "r²SCAN+rVV10 relaxation of a slab in our DFT code, 2 runs (120 to 168 atoms): 229 to 519 s each on 16 vCPUs (Intel Xeon).", "r²SCAN+rVV10 single point of a slab in our DFT code, 2 runs (120 to 168 atoms): 184 to 213 s each on 16 vCPUs (Intel Xeon)."]}